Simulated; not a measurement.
{"formula": "ZnPtTeO6", "space_group": "P4_2nm", "property": "lattice thermal conductivity", "of": {"temperature_K": 600}, "method": {"name": "the phonons' Boltzmann equation with three-phonon, four-phonon and isotope scattering, and wave-like tunnelling between branches, on forces from r²SCAN", "program": "The DFT code, phono3py 4.13 and FourPhonon 1.3, with our own scripts for the force constants", "known_error": "In our test of r²SCAN near 300 K on 44 crystals that are bonded in three dimensions, it lay typically 13% above single crystals' measured values and 50% above polycrystals', and one in ten was off by a factor of 2."}, "notes": ["The crystal is taken as perfectly ordered, and any mixing of its elements on one kind of site, as in a solid solution, would usually lower the conductivity, and greatly if their masses differ widely.", "The conductivity is a mean over directions, for the perfect lattice as it is at 0 K, whether or not that survives to this temperature.", "The force constants were fitted to the forces in 78 randomly displaced supercells, with Born charges found by perturbation theory with r²SCAN.", "The strongest bonds set the cubic forces' share, which says little of a loosely held atom.", "The carriers' medians are weighted by the heat that each mode carries, and that of the free path needn't be the product of the other two. These medians follow whichever modes still carry the heat, so more scattering can raise them.", "Branches are counted from the lowest at each wavevector.", "The phonons' mesh has 405 wavevectors, and a listed mode's share of the heat is that of all its equivalent wavevectors together. The modes nearest Γ also stand for the longer waves that the mesh misses, so their shares, and those of the lowest frequencies, depend on the mesh.", "Tunnelling between branches is in the conductivity, and is left out of the shares of the heat and of the medians.", "An element's sites are numbered in the order in which the structure lists them.", "Wavevectors q are in the reciprocal axes of the conventional cell.", "The values leave out spin–orbit coupling.", "The remaining notes are on the crystal's structure and ground state.", "The gap of an oxide of Zn, Cd, In or tetravalent Sn in r²SCAN is often half the real one."], "caution": "The crystal's structure or ground state is in some doubt; see the notes after the results.", "values": {"conductivity_W_per_m_K": 7.8, "conductivity_by_axis_W_per_m_K": {"a": 7.3, "b": 7.3, "c": 8.8}, "isotopically_pure_conductivity_W_per_m_K": 7.9, "conductivity_in_100_nm_grains_W_per_m_K": 5.8, "conductivity_by_axis_within_one_100_nm_grain_W_per_m_K": {"a": 5.6, "b": 5.6, "c": 6.0}, "frequency_below_which_heat_is_carried_in_100_nm_grains_cm-1": {"50%": 94, "90%": 214}, "percent_of_heat_by_the_lowest_three_branches_in_100_nm_grains": 62, "lattice_thermal_diffusivity_mm2_per_s": 2.3, "isochoric_heat_capacity_MJ_per_m3_K": 3.45, "heat_carriers": {"median_free_path_nm": 26, "median_speed_km_per_s": 3.2, "median_lifetime_ps": 7.3, "percent_of_heat_capacity_that_carries_half_the_heat": 1.3}, "frequency_below_which_heat_is_carried_cm-1": {"50%": 80, "90%": 192}, "percent_of_heat_by_frequency_cm-1": {"0 to 25": 4, "25 to 50": 16, "50 to 75": 25, "75 to 100": 19, "100 to 125": 15, "125 to 150": 6, "150 to 175": 4, "175 to 200": 3, "200 to 225": 2, "225 to 250": 2, "over 250": 4}, "percent_of_heat_by_branch": {"1": 31, "2": 21, "3": 19, "4": 5, "5": 4, "6": 3, "7 to 54": 18}, "modes_that_carry_the_most_heat": [{"branch": 3, "at": "q = (1/9, 0, 1/5)", "equivalent_wavevectors": 8, "frequency_cm-1": 68, "speed_km_per_s": 6.4, "lifetime_ps": 13, "percent_of_heat": 4.8}, {"branch": 1, "at": "q = (1/9, 0, 0)", "equivalent_wavevectors": 4, "frequency_cm-1": 27, "speed_km_per_s": 3.4, "lifetime_ps": 66, "percent_of_heat": 4.1}, {"branch": 3, "at": "q = (0, 0, 1/5)", "equivalent_wavevectors": 2, "frequency_cm-1": 53, "speed_km_per_s": 7.3, "lifetime_ps": 28, "percent_of_heat": 3.5}, {"branch": 1, "at": "q = (1/9, 0, 1/5)", "equivalent_wavevectors": 8, "frequency_cm-1": 36, "speed_km_per_s": 3.3, "lifetime_ps": 23, "percent_of_heat": 2.3}, {"branch": 3, "at": "q = (1/9, 0, 0)", "equivalent_wavevectors": 4, "frequency_cm-1": 44, "speed_km_per_s": 5.3, "lifetime_ps": 14, "percent_of_heat": 2.3}, {"branch": 2, "at": "q = (1/9, 1/9, 0)", "equivalent_wavevectors": 4, "frequency_cm-1": 38, "speed_km_per_s": 3.4, "lifetime_ps": 38, "percent_of_heat": 2.0}, {"branch": 1, "at": "q = (2/9, 1/9, 1/5)", "equivalent_wavevectors": 16, "frequency_cm-1": 54, "speed_km_per_s": 3.8, "lifetime_ps": 9.9, "percent_of_heat": 1.9}, {"branch": 1, "at": "q = (0, 0, 1/5)", "equivalent_wavevectors": 2, "frequency_cm-1": 24, "speed_km_per_s": 3.3, "lifetime_ps": 69, "percent_of_heat": 1.8}], "heat_capacity_weighted_anharmonic_linewidth_percent_of_frequency": 2.1, "cubic_forces_at_classical_thermal_displacements_percent_of_harmonic": 18, "four_phonon_percent_of_heat_carrying_phonons_scattering": 13, "tunnelling_percent_of_conductivity": 7}, "structure": {"cell": {"a": 4.613, "c": 9.292}, "sites": [["Zn", "2a", 0, 0, 0], ["Pt", "2a", 0, 0, 0.3327], ["Te", "2a", 0, 0, 0.6683], ["O", "4c", 0.1882, 0.1882, 0.5041], ["O", "4c", 0.1928, 0.1928, 0.8275], ["O", "4c", 0.2003, 0.2003, 0.1671]], "relaxed_in": "r²SCAN", "starting_structure": "a guess, made by putting other elements into another crystal's structure, and relaxing or resizing it with learned potentials"}, "ground_state": {"method": "r²SCAN", "program": "dft", "energy_above_hull_meV_per_atom": 0, "magnetic_order": "none"}, "notes_on_the_results": {"notes": ["The conductivity would be 17% higher without four-phonon scattering, and unchanged in the relaxation-time approximation.", "Our own correction for the longest sound waves, which phono3py's mesh samples poorly, gives 11% of the conductivity.", "The grains' walls are taken to scatter every phonon. The conductivity in grains includes 0.58 W/(m K) of tunnelling, which was calculated again with the walls' scattering added to the modes' widths. The values by axis within one grain include tunnelling.", "Tunnelling isn't calculated again for the mean values without four-phonon scattering and with one isotope of each element, but is held at 0.58 W/(m K).", "By the fitted force constants, the lowest optical mode at Γ is 77 cm⁻¹, moving the atoms mostly perpendicular to c, with 100% of its kinetic energy on O (37% on O3 and 37% on O2); and the lowest mode of the waves that double the cell, at Z, is 57 cm⁻¹, moving the atoms mostly perpendicular to c, with 37% of its kinetic energy on Pt, 28% on Te, 19% on O and 16% on Zn. A mode can be low because its atoms are heavy, so these shares needn't show which atom is held most loosely.", "A separate calculation of its harmonic spectrum, by frozen waves, found no imaginary mode at its own wavevectors.", "The remaining notes are on the crystal's structure and ground state.", "Learned potentials relaxed some other structures of this formula and put them higher, and DFT didn't calculate them, so one may still be lower."]}, "run_times": {"this_property": ["Drawing of randomly displaced supercells: 2 s on 4 vCPUs (Intel Xeon).", "r²SCAN single point, 82 runs: from 8 s (54 atoms, 12 k-points) to 60 s (90 atoms, 2×2×2 k-mesh) on 16 vCPUs, summing to 25 min.", "r²SCAN DFPT permittivity and Born charges with their ground state (18 atoms, 128 k-points, further k-points of its own for the field's response): 58 s on 16 vCPUs (Intel Xeon).", "phono3py and FourPhonon, phonon Boltzmann transport with three-phonon scattering and randomly sampled four-phonon processes, after a fit of force constants to given forces (18 atoms, 405 three-phonon q-points): 2.5 min on 16 vCPUs (AMD EPYC).", "Together these used 7.6 vCPU-hours."]}}